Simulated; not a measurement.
{"subject": "A substitution in water: the Si–O bond of Si(OH)₃–OH, attacked in water by H₃O⁺ (hydrolysis), with 1 further water molecule", "context": "The molecule can be a dissolved product of etching. The etchant is met in acid baths. Clusters and etchants are crossed systematically, so this needn't be a workable etch, and one step's rate isn't a film's etch rate.", "cluster_smiles": "O[Si:1](O)(O)[OH:2]", "etchant_smiles": "[OH3+:3]", "numbered_atoms": "1 is the centre, 2 leaves it, and 3 or an atom like it attacks. Protons on N, O, S and halogens are free to move, so the names are of the starting forms.", "total_charge": 1, "method": {"search": "A learned potential (OrbMol-v2), with a correction for the solvent that we fitted to DFT, searched at random for the complexes, intermediates and saddles, with protons passing directly or by way of the other molecules. It kept only paths on which the named etchant breaks the named bond, though a water may bind the centre too, and which leave the cluster's other bonds whole. So an attack by another of the molecules, on another bond or on a capping group may be faster. Most of that search ran on a quicker network that we taught to copy the potential, which then refined the lowest. All structures are closed shells, so no path by way of radicals, or of the solid's own electrons and holes, was searched.", "structures_and_vibrations": "B3LYP-D4 in PySCF, in a C-PCM continuum of water with SMD's radii (but at least 2 Å for metals), then converged the lowest candidates, followed each saddle downhill to both its ends by relaxations in short steps, and gave the vibrations, by differences of its forces. Its basis is def2-SVP on H to F, and def2-TZVP on heavier atoms without the main groups' f functions, with diffuse functions on N, chalcogens and halogens. Every structure, vibration and energy here is from DFT or beyond. ", "energies": "Final energies are single points by PySCF, in the def2-TZVPD basis with density fitting, in SMD's continuum of water at 25 °C, with SMD18's radii for Br and I and at least 2 Å for each metal. Elements past Kr have def2's scalar-relativistic core potentials, and there is no other relativity, no spin–orbit coupling and no counterpoise correction. The second continuum is C-PCM, with 1.2 times the van der Waals radii (1.32 Å for H, and at least 2.4 Å for metals) and no surface tensions. The values in a vacuum are on the same structures. There most ions with two or more negative charges don't bind their last electrons, which only the basis holds in. CCSD(T) is a composite estimate of its basis limit in a vacuum, with ωB97M-V's solvation energy added: Hartree–Fock in quadruple zeta, MP2's correlation extrapolated from triple and quadruple zeta (both by PySCF), and Psi4's DLPNO-CCSD(T) less its local MP2 in triple zeta, with its normal cut-offs, but for a tight one on pairs and looser ones on triples. The bases are jun-cc-pV(n+d)Z for H, B to F and Al to Cl, cc-pwCVnZ for the d block, and aug-cc-pwCVnZ less its highest diffuse shell for the heavier p block, with core potentials from Cu on. The d block's outer cores and the heavier p block's d shells are correlated, and other cores are frozen. On 14 small reactions of ours, the local approximation was 0.014 eV (0.6% of their mean size) from canonical CCSD(T) on average, and at most 0.04 eV (3%), and bound every complex a little too weakly.", "charges_and_bond_orders": "Charges, Wiberg's bond orders (both in intrinsic atomic orbitals) and frontier levels are ωB97M-V's in SMD. Atoms are numbered by their lines in that point's own structure, and angles are in degrees.", "free_energies": "A free energy adds to each method's energy the zero-point and thermal terms of a rigid rotor and harmonic oscillator, with Grimme's free-rotor entropy for soft modes, at 1 mol/L. Each state is the lowest arrangement that was found for it, with no symmetry number or entropy of conformers, so values are for one bond. Changes of conformer and of hydrogen bonds, the moves of protons away from an intermediate's centre or within the reactants' and products' complexes, and a metal's uptake of water are all taken to be fast.", "barriers_and_rates": "The barrier is the largest rise in free energy along the path, from the separate reactants, their complex, or any intermediate that is reached before that rise's top. B3LYP-D4, with estimated thermal terms, judges which minima off the path are so reached. But where such a minimum seemed deep enough to raise the barrier, and its way in lay within about 30 kJ/mol of that top, ωB97M-V at 25 °C settles it for all methods. Every method's barrier is along the path that is lowest by ωB97M-V, which needn't be its own lowest. Rates are Eyring's, with no tunnelling or recrossing. The continuum is that of pure water at 25 °C at every temperature, which is a rough stand-in for a hot or concentrated bath, and its own entropy is counted in the energy. Bringing molecules together costs a gas's entropy here, so a barrier from the separate reactants probably grows too fast with temperature, by roughly 15 kJ/mol in 100 K, and these rates give no reliable activation energy."}, "known_errors": "These calculations missed their check against measurements, in every method. On 31 measured rates of molecules in water, ωB97M-V's barriers are 13 kJ/mol (17%) off on average, which is over a hundredfold in rate. It orders 49 of 53 clearly different pairs of molecules' rates rightly, but its differences are about as far off as the measured ones are large. Against 19 etch rates of Si, Ge and their compounds, each taken as one site's barrier, it's 27 kJ/mol (30%) off, and orders only 16 of 21 clear pairs rightly, so it doesn't predict selectivities. Its 22 activation energies are 30 kJ/mol (51%) too low on average. No molecule tested an oxidation, fluoride's attack on Si, or any bond of Si or Ge but Si–O, and nothing tested HfO₂, ZrO₂, a low-k film or any III–V compound but AlN. For Si–O bonds, ωB97M-V's barriers are 13 kJ/mol (19%) too high on average for four methylsiloxanes with H₃O⁺ and OH⁻, but 30 (30%) too low against six etch rates of silica. The continuum alone hydrates a small ion too weakly, so with few waters the separate reactants lie too high, by tens of kJ/mol where there are none, and the levels above them are too low. The barrier can still be much higher, with so little water to carry a proton or hydrate the group that leaves. Water's own path also runs in such a bath, so a barrier above water's doesn't mean that this etchant slows the step. In our own tests, three new searches in place of the one, with an earlier and less thorough way of following them up, moved 102 barriers by 4 kJ/mol (6%) on average, 13 of them by over 10, and by at most 26. Converging and vibrating the structures again in a triple-zeta basis on every atom moved 21 smaller cases' barriers by 1.2 kJ/mol (1.4%) on average, and by at most 4. The forces leave out the grid's response. Adding it, on a finer grid, moved 34 structures' free energies by 0.3 kJ/mol on average (0.4% of a typical barrier), and by at most 3.", "separate_reactants": {"about": "The zero of every level is the cluster alone at 1 mol/L, and the etchant together with its waters at 1 mol/L, each in the continuum.", "cluster": {"centre": "Si2", "centre's_charge": 1.97, "centre's_neighbours": [{"atoms": "Si2–O5", "group": "OH, which leaves", "length_ang": 1.635, "bond_order": 0.75, "charge": -0.92, "hydrogen_bonds_accepted": 0}, {"atoms": "Si2–O1", "group": "OH", "length_ang": 1.635, "bond_order": 0.75, "charge": -0.92, "hydrogen_bonds_accepted": 0, "angle_from_the_leaving_atom": 114}, {"atoms": "Si2–O3", "group": "OH", "length_ang": 1.635, "bond_order": 0.75, "charge": -0.92, "hydrogen_bonds_accepted": 0, "angle_from_the_leaving_atom": 101}, {"atoms": "Si2–O4", "group": "OH", "length_ang": 1.635, "bond_order": 0.75, "charge": -0.92, "hydrogen_bonds_accepted": 0, "angle_from_the_leaving_atom": 114}], "highest_filled_eV": -11.397, "lowest_empty_eV": 0.559}, "etchant_with_its_waters": {"molecules": "H₃O⁺ + H₂O", "highest_filled_eV": -13.067}}, "mechanism": "associative: the centre takes a new group, and the bond breaks afterwards", "lowest_path_found": [{"point": "the reactants' complex", "molecules": "SiH₄O₄ + H₃O⁺ + H₂O", "free_energy_at_25_C_kJ_per_mol": {"ωB97M-V": 23.1, "PBE0-D3(BJ)": 18.0, "r²SCAN-D4": 19.8, "LC-ωPBE-D3(BJ)": 24.2, "CCSD(T)": 22.5, "ωB97M-V in C-PCM": 16.4}, "energy_without_thermal_terms_by_ωB97M-V_kJ_per_mol": -32.4, "centre": "Si2", "centre's_charge": 1.98, "centre's_neighbours": [{"atoms": "Si2–O5", "group": "OH, which leaves", "length_ang": 1.648, "bond_order": 0.7, "charge": -0.87, "hydrogen_bonds_accepted": 1}, {"atoms": "Si2–O1", "group": "OH", "length_ang": 1.64, "bond_order": 0.73, "charge": -0.88, "hydrogen_bonds_accepted": 1, "angle_from_the_leaving_atom": 101}, {"atoms": "Si2–O3", "group": "OH", "length_ang": 1.626, "bond_order": 0.77, "charge": -0.91, "hydrogen_bonds_accepted": 0, "angle_from_the_leaving_atom": 113}, {"atoms": "Si2–O4", "group": "OH", "length_ang": 1.626, "bond_order": 0.77, "charge": -0.91, "hydrogen_bonds_accepted": 0, "angle_from_the_leaving_atom": 113}]}, {"point": "saddle 1", "what": "Between the two ends of its descents, Si2–O7 forms and H11 moves from O6 to O5.", "unstable_mode_per_cm": "130i", "that_mode_mostly_changes": ["Si2–O7"], "free_energy_at_25_C_kJ_per_mol": {"ωB97M-V": 55.6, "PBE0-D3(BJ)": 59.8, "r²SCAN-D4": 58.7, "LC-ωPBE-D3(BJ)": 59.2, "CCSD(T)": 57.2, "ωB97M-V in C-PCM": 48.5}, "energy_without_thermal_terms_by_ωB97M-V_kJ_per_mol": -0.1, "note": "By ωB97M-V, with the thermal terms, it lies under a neighbouring minimum, and so is no barrier from that side.", "centre": "Si2", "centre's_charge": 1.93, "centre's_neighbours": [{"atoms": "Si2–O5", "group": "OH₂, which leaves", "length_ang": 1.759, "bond_order": 0.5, "charge": -0.71, "hydrogen_bonds_accepted": 0}, {"atoms": "Si2–O1", "group": "OH", "length_ang": 1.632, "bond_order": 0.76, "charge": -0.91, "hydrogen_bonds_accepted": 0, "angle_from_the_leaving_atom": 97}, {"atoms": "Si2–O3", "group": "OH", "length_ang": 1.63, "bond_order": 0.76, "charge": -0.91, "hydrogen_bonds_accepted": 0, "angle_from_the_leaving_atom": 93}, {"atoms": "Si2–O4", "group": "OH", "length_ang": 1.632, "bond_order": 0.77, "charge": -0.9, "hydrogen_bonds_accepted": 0, "angle_from_the_leaving_atom": 93}, {"atoms": "Si2–O7", "group": "OH₂", "length_ang": 2.252, "bond_order": 0.23, "charge": -0.71, "hydrogen_bonds_accepted": 0, "angle_from_the_leaving_atom": 178}], "other_changing_bonds": [{"atoms": "O5–H11", "length_ang": 1.068, "bond_order": 0.57}, {"atoms": "O6–H11", "length_ang": 1.409, "bond_order": 0.25}]}, {"point": "intermediate 1", "what": "an adduct", "molecules": "SiH₇O₅⁺ + H₂O", "free_energy_at_25_C_kJ_per_mol": {"ωB97M-V": 55.9, "PBE0-D3(BJ)": 60.5, "r²SCAN-D4": 60.2, "LC-ωPBE-D3(BJ)": 58.7, "CCSD(T)": 56.5, "ωB97M-V in C-PCM": 48.1}, "energy_without_thermal_terms_by_ωB97M-V_kJ_per_mol": -4.6, "centre": "Si2", "centre's_charge": 1.92, "centre's_neighbours": [{"atoms": "Si2–O5", "group": "OH₂, which leaves", "length_ang": 1.812, "bond_order": 0.46, "charge": -0.7, "hydrogen_bonds_accepted": 0}, {"atoms": "Si2–O1", "group": "OH", "length_ang": 1.644, "bond_order": 0.74, "charge": -0.91, "hydrogen_bonds_accepted": 0, "angle_from_the_leaving_atom": 97}, {"atoms": "Si2–O3", "group": "OH", "length_ang": 1.642, "bond_order": 0.75, "charge": -0.91, "hydrogen_bonds_accepted": 0, "angle_from_the_leaving_atom": 90}, {"atoms": "Si2–O4", "group": "OH", "length_ang": 1.639, "bond_order": 0.75, "charge": -0.91, "hydrogen_bonds_accepted": 0, "angle_from_the_leaving_atom": 89}, {"atoms": "Si2–O7", "group": "OH₂", "length_ang": 1.993, "bond_order": 0.34, "charge": -0.68, "hydrogen_bonds_accepted": 0, "angle_from_the_leaving_atom": 178}]}, {"point": "saddle 2", "what": "Between the two ends of its descents, Si2–O5 breaks and H14 moves from O6 to O7.", "unstable_mode_per_cm": "148i", "that_mode_mostly_changes": ["Si2–O5", "O7–H14"], "free_energy_at_25_C_kJ_per_mol": {"ωB97M-V": 55.9, "PBE0-D3(BJ)": 59.6, "r²SCAN-D4": 58.2, "LC-ωPBE-D3(BJ)": 59.3, "CCSD(T)": 58.6, "ωB97M-V in C-PCM": 47.0}, "energy_without_thermal_terms_by_ωB97M-V_kJ_per_mol": 5.3, "note": "By ωB97M-V, with the thermal terms, it lies under a neighbouring minimum, and so is no barrier from that side.", "centre": "Si2", "centre's_charge": 1.94, "centre's_neighbours": [{"atoms": "Si2–O5", "group": "OH₂, which leaves", "length_ang": 2.333, "bond_order": 0.19, "charge": -0.72, "hydrogen_bonds_accepted": 0}, {"atoms": "Si2–O1", "group": "OH", "length_ang": 1.635, "bond_order": 0.76, "charge": -0.91, "hydrogen_bonds_accepted": 0, "angle_from_the_leaving_atom": 79}, {"atoms": "Si2–O3", "group": "OH", "length_ang": 1.63, "bond_order": 0.77, "charge": -0.9, "hydrogen_bonds_accepted": 0, "angle_from_the_leaving_atom": 86}, {"atoms": "Si2–O4", "group": "OH", "length_ang": 1.629, "bond_order": 0.77, "charge": -0.91, "hydrogen_bonds_accepted": 0, "angle_from_the_leaving_atom": 83}, {"atoms": "Si2–O6", "group": "OH₂", "length_ang": 1.742, "bond_order": 0.53, "charge": -0.73, "hydrogen_bonds_accepted": 0, "angle_from_the_leaving_atom": 177}], "other_changing_bonds": [{"atoms": "O6–H14", "length_ang": 1.1, "bond_order": 0.52}, {"atoms": "O7–H14", "length_ang": 1.341, "bond_order": 0.3}]}, {"point": "the products' complex", "molecules": "SiH₄O₄ + H₃O⁺ + H₂O", "free_energy_at_25_C_kJ_per_mol": {"ωB97M-V": 23.3, "PBE0-D3(BJ)": 18.2, "r²SCAN-D4": 20.0, "LC-ωPBE-D3(BJ)": 24.4, "CCSD(T)": 22.5, "ωB97M-V in C-PCM": 16.7}, "energy_without_thermal_terms_by_ωB97M-V_kJ_per_mol": -32.0, "centre": "Si2", "centre's_charge": 1.98, "centre's_neighbours": [{"atoms": "Si2–O5", "group": "OH₃, which leaves", "length_ang": 3.864, "bond_order": 0, "charge": -0.59, "hydrogen_bonds_accepted": 0}, {"atoms": "Si2–O1", "group": "OH", "length_ang": 1.626, "bond_order": 0.77, "charge": -0.91, "hydrogen_bonds_accepted": 0}, {"atoms": "Si2–O3", "group": "OH", "length_ang": 1.64, "bond_order": 0.73, "charge": -0.88, "hydrogen_bonds_accepted": 1}, {"atoms": "Si2–O4", "group": "OH", "length_ang": 1.649, "bond_order": 0.7, "charge": -0.87, "hydrogen_bonds_accepted": 1}, {"atoms": "Si2–O7", "group": "OH", "length_ang": 1.626, "bond_order": 0.77, "charge": -0.91, "hydrogen_bonds_accepted": 0}]}], "barrier": {"at_25_C_kJ_per_mol": {"ωB97M-V": 55.9, "PBE0-D3(BJ)": 60.5, "r²SCAN-D4": 60.2, "LC-ωPBE-D3(BJ)": 59.3, "CCSD(T)": 58.6, "ωB97M-V in C-PCM": 48.5}, "range_over_the_methods_kJ_per_mol": 12.0, "that_range_as_percent_of_ωB97M-V's_barrier": 21, "by_ωB97M-V_it_runs": "from the separate reactants to intermediate 1", "its_parts_by_ωB97M-V_kJ_per_mol": {"energy_in_a_vacuum": -88.6, "the_continuum": 84.0, "zero_point_energy": 17.7, "thermal_enthalpy": 0.6, "minus_T_times_entropy": 42.2}, "the_same_rise_by_the_structures'_B3LYP-D4_kJ_per_mol": 66.6}, "rates": [{"celsius": 25, "barrier_by_ωB97M-V_kJ_per_mol": 55.9, "log10_of_the_rate_per_second_with_1_mol_per_L_of_etchant": {"ωB97M-V": 3.0, "PBE0-D3(BJ)": 2.2, "r²SCAN-D4": 2.3, "LC-ωPBE-D3(BJ)": 2.4, "CCSD(T)": 2.5, "ωB97M-V in C-PCM": 4.3}, "log10_of_the_dilute_rate_constant_from_the_separate_reactants_by_ωB97M-V_L_per_mol_s": 3.0}, {"celsius": 80, "barrier_by_ωB97M-V_kJ_per_mol": 64.1, "log10_of_the_rate_per_second_with_1_mol_per_L_of_etchant": {"ωB97M-V": 3.4, "PBE0-D3(BJ)": 2.7, "r²SCAN-D4": 2.8, "LC-ωPBE-D3(BJ)": 2.9, "CCSD(T)": 3.0, "ωB97M-V in C-PCM": 4.5}}, {"celsius": 160, "barrier_by_ωB97M-V_kJ_per_mol": 76.1, "log10_of_the_rate_per_second_with_1_mol_per_L_of_etchant": {"ωB97M-V": 3.8, "PBE0-D3(BJ)": 3.2, "r²SCAN-D4": 3.3, "LC-ωPBE-D3(BJ)": 3.3, "CCSD(T)": 3.5, "ωB97M-V in C-PCM": 4.6}}], "starts_in_the_search": 10619, "series": ["Si–OH, with OH or OSiH₃ on the centre, in which what changes is the number of OSiH₃ groups on the centre", "Si–OH, with OH or F on the centre, in which what changes is the number of F groups on the centre", "Si(OH)₃ bound to a precursor's leftover group, in which what changes is the group that leaves", "Si–OH, with OH or CH₃ on the centre, in which what changes is the number of CH₃ groups on the centre", "Si(OH)₃–OH with each etchant"], "structures_ang": {"the separate cluster": ["O -0.570 -1.533 0.011", "Si 0.000 -0.001 0.001", "O -1.111 1.107 -0.460", "O 1.263 -0.134 -1.029", "O 0.416 0.558 1.480", "H -1.345 -1.737 0.555", "H -1.536 1.007 -1.324", "H 1.793 0.654 -1.218", "H 1.091 0.079 1.984"], "the reactants' complex": ["O 0.787 0.314 1.087", "Si 0.840 -1.210 0.485", "O 2.345 -1.730 0.156", "O 0.295 -2.346 1.514", "O -0.101 -1.060 -0.860", "O -0.892 2.349 0.348", "O -1.451 1.040 -1.649", "H 1.324 0.529 1.867", "H 2.901 -1.230 -0.461", "H -0.599 -2.270 1.881", "H -0.262 -1.847 -1.406", "H -1.059 1.438 -2.448", "H -1.645 2.449 0.955", "H -0.290 1.683 0.764", "H -0.935 0.197 -1.440", "H -1.259 1.694 -0.794"], "saddle 1": ["O -1.027 1.093 0.476", "Si 0.321 0.178 0.367", "O 0.160 -1.431 0.159", "O 1.746 0.818 0.838", "O 0.638 0.469 -1.339", "O -0.844 -0.339 -3.150", "O -0.055 -0.283 2.539", "H -1.560 1.071 1.283", "H -0.245 -1.958 0.864", "H 1.925 0.908 1.785", "H -0.010 0.113 -2.110", "H -0.732 -1.293 -3.305", "H 1.057 1.302 -1.616", "H -1.783 -0.224 -2.922", "H -0.161 0.463 3.154", "H 0.568 -0.889 2.976"], "intermediate 1": ["O -1.421 0.744 0.509", "Si -0.110 0.466 -0.444", "O -0.309 0.398 -2.072", "O 1.388 0.437 0.221", "O -0.154 -1.345 -0.373", "O 0.483 -2.687 1.662", "O 0.003 2.455 -0.495", "H -1.903 -0.028 0.838", "H 0.606 2.887 -1.126", "H 1.755 1.269 0.555", "H -0.818 -1.833 -0.886", "H 0.109 -1.884 0.478", "H 1.445 -2.808 1.716", "H 0.238 -2.239 2.489", "H -0.476 1.220 -2.554", "H -0.837 2.948 -0.519"], "saddle 2": ["O -0.602 1.159 -1.230", "Si 0.096 0.523 0.104", "O 1.276 1.406 0.799", "O -0.764 -0.546 0.982", "O -1.373 2.051 1.079", "O 1.155 -0.690 -0.562", "O 0.651 -3.051 -0.916", "H -0.397 0.746 -2.083", "H 1.055 2.279 1.155", "H -1.590 -0.233 1.381", "H -1.197 2.354 1.985", "H 2.003 -0.451 -0.972", "H -1.520 2.858 0.558", "H 0.908 -1.750 -0.718", "H -0.128 -3.167 -1.487", "H 0.427 -3.488 -0.076"], "the products' complex": ["O -2.701 0.391 0.863", "Si -1.399 -0.507 0.482", "O -0.855 -0.262 -1.046", "O -0.065 -0.119 1.368", "O 2.288 0.647 0.511", "O 1.719 0.255 -1.845", "O -1.925 -2.020 0.760", "H -2.654 1.356 0.795", "H -1.468 -0.396 -1.786", "H -0.106 -0.205 2.335", "H 1.405 0.393 0.930", "H 2.449 1.587 0.709", "H 0.756 0.074 -1.709", "H 1.768 1.042 -2.411", "H -1.331 -2.770 0.607", "H 2.118 0.534 -0.562"]}, "run_times": ["search by a learned potential (OrbMol-v2) plus a model of solvation (16 atoms): 1,035 s on 16 vCPUs (AMD EPYC).", "convergence of saddles, with the descents to their ends, by B3LYP-D4 in C-PCM water, in PySCF, 2 runs (16 atoms): 406 to 552 s each on 4 vCPUs (AMD EPYC, Intel Xeon).", "relaxation of the lowest candidates by B3LYP-D4 in C-PCM water, in PySCF, 6 runs (3 to 16 atoms): 15 to 317 s each on 4 vCPUs (AMD EPYC).", "vibrations by B3LYP-D4 in C-PCM water, in PySCF, 5 runs (16 atoms): 94 to 174 s each on 16 vCPUs (AMD EPYC, Intel Xeon).", "search by a learned potential (OrbMol-v2) plus a model of solvation, 3 runs (3 to 9 atoms): 10 to 208 s each on 4 vCPUs (AMD EPYC).", "vibrations by B3LYP-D4 in C-PCM water, in PySCF, 3 runs (3 to 9 atoms): 7 to 62 s each on 4 vCPUs (AMD EPYC).", "def2-TZVPD single points in PySCF, in four functionals in SMD water, and in ωB97M-V also in C-PCM and a vacuum, 8 runs (3 to 16 atoms): 18 to 221 s each on 4 vCPUs (AMD EPYC, Intel Xeon)."]}